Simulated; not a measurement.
{"material": "I4/mmm Ca₂ZnN₂(001) on Fd-3m MgAl₂O₄(100)", "family": "junctions of semiconductors and insulators", "design": {"substrate": "MgAl2O4", "film": "Ca2ZnN2", "fit": 1}, "method": "One abrupt interface between two stoichiometric slabs in vacuum, at 0 K, with the film strained to the substrate. Indices are on the axes of each space group's standard setting. Each crystal was relaxed beforehand in r²SCAN+rVV10 in VASP. The learned potential PET-MAD ranked its faces and endings, and with D3 chose the arrangement, and but for magnetic metals and some other magnets set the film's thinning and inner displacements and each slab's far face, which DFT holds as they are. r²SCAN+rVV10 in our DFT code (PAW, 480 eV, dipole correction) relaxed up to 6 Å on each side of the interface, and the same atoms of each slab alone, for up to three pairs of endings. The values are those of the pair with the highest work of separation less the cost of its two cuts, which is the potential's less what the bare slabs gain in DFT. A further search with PET-MAD and D3 then tried MgAl₂O₄(100) ending in a chessboard of its tetrahedral cations, which needs a doubled cell. Its best pair of endings was relaxed in the same way, with its next if that was within 0.5 J/m², unless the potential put them over 1.5 J/m² behind the first search's best. They're ranked against single points of the first search's leading pair on that build, whose relaxed bare film they use where they share it. In that ranking the cuts' costs are from the bare slabs' DFT energies, with the potential's allowance for one face of a slab having relaxed more than the other. Any lead of under 0.4 J/m² then counts as a tie. Band edges are those of the unstrained bulk crystals in HSE06, plus any spin–orbit shift, lined up by the atoms' potentials in each slab's middle, and followed to the interface along any field there. The spin–orbit shifts of Ca₂ZnN₂ are from r²SCAN in VASP.", "check_against_measurements": {"summary": "The valence offsets were compared with published measurements on 103 pairs, whatever face was measured, and the conduction offsets on 40, many of them derived from measured gaps. They were 0.91 and 0.93 eV off (root mean square). Half of the valence offsets were within 0.38 eV, but 19 missed by over 1 eV, and the worst by 3.9 eV. Sorted afterwards, those with a face that is said to be made neutral by a partly filled plane, or with a warning of a field, did no better than predicting no change, and those with a gap of over 6 eV were about 1.2 eV off. The work and the dipole are unchecked. About a fifth of the library was added after this comparison: most of its magnets, ordered alloys and semimetals, every crystal of over 24 atoms, and those with Pr, Nd or a noble gas.", "properties": {"valence offset": {"bar": "missed, with a mean error in a change of 0.92 eV, against a bar of 0.35 and 1.76 for predicting no change", "least_change_taken_as_resolved": "0.95 eV"}, "conduction offset": {"bar": "missed, with a mean error in a change of 0.70 eV, against a bar of 0.35 and 1.42 for predicting no change", "least_change_taken_as_resolved": "0.95 eV"}}}, "known_limit": "Our DFT code often warns that a k-mesh, which is shifted off Γ, lacks the crystal's symmetry. For 107 bulk crystals with that warning, the HSE06 gaps were within 0.1 eV of VASP's. Its effect on the slabs is untested.", "warnings": ["Nothing tests how far the two crystals would react in time, or whether this interface could be grown. Other faces, endings or oxygen contents can give very different values."], "caution": "Some of these results are doubtful; see the notes after them.", "substrate": {"formula": "MgAl2O4", "space_group": "Fd-3m", "lattice_lengths_A": [8.062, 8.062, 8.062], "face": "(100)", "cells_in_the_ending": 2, "outer_planes_before_relaxing": "Mg, Al₄O₈ at 1.0 Å, Mg₂ at 2.0 Å, Al₄O₈ at 3.0 Å", "on_the_relaxed_bare_face": "each element's outermost atom lies at a depth of 0.0 Å for Mg, 0.2 Å for O and 0.5 Å for Al", "hse06_gap_eV": 7.27, "r2scan_rvv10_gap_without_spin_orbit_coupling_eV": 6.23, "spin_orbit_coupling_included": false, "bare_ionisation_energy_eV": null, "bare_electron_affinity_eV": null}, "film": {"formula": "Ca2ZnN2", "space_group": "I4/mmm", "lattice_lengths_A": [3.563, 3.563, 12.53], "face": "(001)", "cells_in_the_ending": 1, "outer_planes_before_relaxing": "CaN, Zn at 2.0 Å", "on_the_relaxed_bare_face": "each element's outermost atom lies at a depth of 0.0 Å for Ca, 0.2 Å for N and 2.0 Å for Zn", "note": "The lattice lengths are the unstrained crystal's, and the bare levels the strained film's.", "hse06_gap_eV": 1.6, "r2scan_rvv10_gap_without_spin_orbit_coupling_eV": 0.94, "spin_orbit_coupling_included": true, "bare_ionisation_energy_eV": 2.64, "bare_electron_affinity_eV": 1.05}, "fit": "5 cells of Ca₂ZnN₂(001) on 2 of MgAl₂O₄(100), with [120] along [001], in 65.0 Å² and 226 atoms; the film is strained by +1.2% and +1.2% in the plane and −0.4% along its normal", "values": {"valence_offset_eV": 3.44, "conduction_offset_eV": -2.23, "work_of_separation_J_per_m2": null, "shortest_distance_across_A": 1.98, "interface_dipole_eV": null, "alignment": "straddling (type I), with the lower conduction edge in Ca₂ZnN₂ and the higher valence edge in Ca₂ZnN₂"}, "standard_errors": {}, "definitions": {"valence_offset_eV": "The film's valence edge less the substrate's.", "conduction_offset_eV": "The film's conduction edge less the substrate's.", "work_of_separation_J_per_m2": "The energy to part the interface into two relaxed slabs, with the film still strained.", "shortest_distance_across_A": "The shortest distance between an atom of the substrate and one of the film.", "interface_dipole_eV": "How far joining raises the film's levels against the substrate's, from where a common vacuum level puts them."}, "search": ["MgAl₂O₄(100) is made neutral by a partly filled outer plane, and ends, before relaxing and in 2 cells of its face, in Mg, Al₄O₈ at 1.0 Å, Mg₂ at 2.0 Å, Al₄O₈ at 3.0 Å", "Ca₂ZnN₂ ends, before relaxing and in one cell of its face, in CaN, Zn at 2.0 Å"], "other_endings": null, "bonding": "shortest distance across 1.98 Å (N–Mg, the film's atom first); contacts within 1.17 times their covalent radii and 0.7 Å of both atoms' shortest: N–Mg 1.5 per nm² at 1.98 Å, N–Al 3.1 per nm² at 2.05–2.09 Å, Ca–O 9.2 per nm² at 2.26–2.70 Å, Ca–Al 3.1 per nm² at 2.87–2.93 Å", "structure": {"cell_A": [[5.7, 5.7, 0.0], [-5.7, 5.7, 0.0], [0.0, 0.0, 56.0]], "symbols": "Mg O O O O Al Al Al Al O O O O Mg Mg O O O O Al Al Al Al O O O O Mg Mg O O O O Al Al Al Al O O O O Mg Mg O O O O Al Al Al Al O O O O Mg Mg O O O O Al Al Al Al O O O O Mg Mg O O O O Al Al Al Al O O O O Mg Mg O O O O Al Al Al Al O O O O Mg Mg O O O O Al Al Al Al O O O O Mg Mg O O O O Al Al Al Al O O O O Mg Ca N Zn N Ca Ca N Zn N Ca Ca N Zn N Ca Ca N Zn N Ca Ca N Zn N Ca Ca N Zn N Ca Ca N Zn N Ca Ca N Zn N Ca Ca N Zn N Ca Ca N Zn N Ca Ca N Zn N Ca Ca N Zn N Ca Ca N Zn N Ca Ca N Zn N Ca Ca N Zn N Ca Ca N Zn N Ca Ca N Zn N Ca Ca N Zn N Ca Ca N Zn N Ca Ca N Zn N Ca", "substrate_atoms": 126, "positions_from_the_learned_potential_A": [[1.0, 5.7, 7.24], [-2.88, 3.97, 7.48], [-2.88, 7.43, 7.48], [2.65, 4.17, 7.45], [2.64, 7.23, 7.45], [1.39, 2.8, 7.73], [-1.54, 2.79, 7.72], [1.39, 8.6, 7.73], [-1.54, 8.61, 7.72], [-0.05, 7.29, 7.64], [-0.05, 4.11, 7.64], [-0.08, 1.64, 7.71], [-0.08, 9.76, 7.71], [-2.87, 5.7, 8.38], [3.09, 5.7, 8.57], [-1.31, 2.84, 9.57], [1.22, 8.54, 9.58], [-1.31, 8.56, 9.57], [1.22, 2.86, 9.58], [-0.06, 4.27, 9.62], [0.01, 1.41, 9.6], [0.01, 9.99, 9.6], [-0.06, 7.13, 9.62], [-4.39, 5.7, 9.7], [-1.31, 5.7, 9.7], [1.27, 5.7, 9.58], [4.48, 5.7, 9.79], [2.81, 8.56, 10.65], [2.81, 2.84, 10.65], [0.01, 6.96, 11.51], [0.02, 10.13, 11.53], [0.02, 1.27, 11.53], [0.01, 4.44, 11.51], [4.3, 5.7, 11.65], [1.43, 5.7, 11.61], [-1.44, 5.7, 11.62], [-4.26, 5.7, 11.61], [-2.85, 4.43, 11.75], [2.85, 6.96, 11.73], [2.85, 4.44, 11.73], [-2.85, 6.97, 11.75], [-0.0, 8.55, 12.63], [-0.0, 2.85, 12.63], [1.58, 5.7, 13.53], [-1.58, 5.7, 13.53], [-4.12, 5.7, 13.53], [4.12, 5.7, 13.53], [2.85, 7.13, 13.64], [2.85, 4.28, 13.64], [-2.85, 7.13, 13.64], [-2.85, 4.28, 13.64], [-1.58, 8.55, 13.75], [1.58, 8.55, 13.75], [-1.58, 2.85, 13.75], [1.58, 2.85, 13.75], [0.0, 5.7, 14.65], [0.0, 0.0, 14.65], [-2.85, 4.12, 15.55], [-2.85, 7.28, 15.55], [2.85, 4.12, 15.55], [2.85, 7.28, 15.55], [1.43, 2.85, 15.65], [-1.43, 2.85, 15.65], [1.43, 8.55, 15.65], [-1.43, 8.55, 15.65], [-0.0, 7.28, 15.76], [-0.0, 4.12, 15.76], [0.0, 1.58, 15.76], [0.0, 9.82, 15.76], [-2.85, 5.7, 16.66], [2.85, 5.7, 16.66], [-1.27, 2.85, 17.56], [1.27, 8.55, 17.56], [-1.27, 8.55, 17.56], [1.27, 2.85, 17.56], [0.0, 4.28, 17.67], [-0.0, 1.43, 17.67], [0.0, 9.98, 17.67], [-0.0, 7.13, 17.67], [-4.43, 5.7, 17.78], [-1.27, 5.7, 17.78], [1.27, 5.7, 17.78], [4.43, 5.7, 17.78], [-2.85, 2.85, 18.68], [2.85, 2.85, 18.68], [-0.01, 6.98, 19.58], [0.01, 10.13, 19.59], [0.01, 1.26, 19.57], [-0.01, 4.44, 19.56], [4.27, 5.71, 19.67], [1.42, 5.71, 19.67], [-1.42, 5.7, 19.69], [-4.27, 5.69, 19.69], [-2.87, 4.43, 19.81], [2.83, 6.97, 19.78], [2.86, 4.45, 19.76], [-2.84, 6.95, 19.79], [0.03, 8.55, 20.74], [-0.01, 2.86, 20.61], [1.55, 5.7, 21.57], [-1.57, 5.69, 21.61], [-4.09, 5.68, 21.7], [4.11, 5.72, 21.55], [2.78, 7.1, 21.71], [2.9, 4.31, 21.66], [-2.76, 7.15, 21.68], [-2.87, 4.23, 21.7], [-1.55, 8.61, 21.83], [1.59, 8.54, 21.88], [-1.6, 2.81, 21.69], [1.64, 2.85, 21.59], [-0.0, 5.73, 22.78], [5.62, 5.64, 22.71], [-2.71, 3.99, 23.77], [-2.89, 7.39, 23.62], [2.77, 4.19, 23.56], [2.94, 7.21, 23.63], [1.39, 2.94, 23.35], [-1.3, 2.7, 23.46], [1.43, 8.41, 24.02], [-1.49, 8.7, 23.96], [-0.12, 7.34, 23.9], [-0.03, 3.99, 23.64], [0.18, 1.59, 23.73], [0.16, 9.88, 23.98], [-3.43, 5.69, 24.32], [0.36, 4.52, 48.76], [1.5, 2.24, 48.54], [1.5, 2.24, 46.71], [1.5, 2.24, 44.89], [0.36, 4.52, 44.69], [1.5, 2.24, 42.54], [-3.06, 5.66, 42.33], [0.36, 4.52, 40.51], [0.36, 4.52, 38.68], [1.5, 2.24, 38.47], [0.36, 4.52, 36.3], [1.5, 2.24, 36.09], [1.5, 2.24, 34.27], [1.5, 2.24, 32.44], [0.36, 4.52, 32.24], [1.48, 2.25, 30.09], [-3.05, 5.65, 29.89], [0.41, 4.57, 28.21], [0.39, 4.6, 26.44], [1.21, 2.3, 26.16], [-1.92, 9.08, 48.76], [-0.78, 6.81, 48.54], [-0.78, 6.8, 46.71], [-0.78, 6.8, 44.89], [-1.92, 9.08, 44.69], [-0.78, 6.8, 42.54], [0.36, 4.52, 42.33], [-1.92, 9.08, 40.51], [-1.92, 9.08, 38.68], [-0.78, 6.8, 38.47], [-1.92, 9.08, 36.3], [-0.78, 6.8, 36.09], [-0.78, 6.8, 34.27], [-0.78, 6.8, 32.44], [-1.92, 9.08, 32.24], [-0.78, 6.8, 30.06], [0.35, 4.52, 30.01], [-1.96, 8.99, 27.85], [-1.87, 8.95, 25.99], [-0.62, 6.76, 26.03], [-0.78, 1.1, 48.76], [0.36, 10.23, 48.54], [0.36, 10.22, 46.71], [0.36, 10.22, 44.89], [-0.78, 1.1, 44.69], [0.36, 10.22, 42.54], [1.5, 7.94, 42.33], [-0.78, 1.1, 40.51], [-0.78, 1.1, 38.68], [0.36, 10.22, 38.47], [-0.78, 1.1, 36.3], [0.36, 10.22, 36.09], [0.36, 10.22, 34.27], [0.36, 10.22, 32.44], [-0.78, 1.1, 32.24], [0.35, 10.22, 30.06], [1.51, 7.92, 29.72], [-0.92, 1.15, 28.19], [-1.0, 1.23, 26.41], [0.14, 10.32, 26.19], [-3.06, 5.66, 48.76], [-1.92, 3.38, 48.54], [-1.92, 3.38, 46.71], [-1.92, 3.38, 44.89], [-3.06, 5.66, 44.69], [-1.92, 3.38, 42.54], [-0.78, 1.1, 42.33], [-3.06, 5.66, 40.51], [-3.06, 5.66, 38.68], [-1.92, 3.38, 38.47], [-3.06, 5.66, 36.3], [-1.92, 3.38, 36.09], [-1.92, 3.38, 34.27], [-1.92, 3.38, 32.44], [-3.06, 5.66, 32.24], [-1.91, 3.39, 30.1], [-0.76, 1.08, 29.98], [-3.15, 5.73, 28.1], [-3.28, 5.75, 26.3], [-1.99, 3.56, 26.18], [1.5, 7.94, 48.76], [2.64, 5.66, 48.54], [2.64, 5.66, 46.71], [2.64, 5.66, 44.89], [1.5, 7.94, 44.69], [2.64, 5.66, 42.54], [-1.92, 9.08, 42.33], [1.5, 7.94, 40.51], [1.5, 7.94, 38.68], [2.64, 5.66, 38.47], [1.5, 7.94, 36.3], [2.64, 5.66, 36.09], [2.64, 5.66, 34.27], [2.64, 5.66, 32.44], [1.5, 7.94, 32.24], [2.64, 5.65, 30.04], [-1.95, 9.07, 29.68], [1.53, 7.99, 27.89], [1.52, 8.15, 26.05], [2.68, 5.72, 25.49]], "relaxed_positions_A": [[1.0, 5.7, 7.24], [-2.88, 3.97, 7.48], [-2.88, 7.43, 7.48], [2.65, 4.17, 7.45], [2.64, 7.23, 7.45], [1.39, 2.8, 7.73], [-1.54, 2.79, 7.72], [1.39, 8.6, 7.73], [-1.54, 8.61, 7.72], [-0.05, 7.29, 7.64], [-0.05, 4.11, 7.64], [-0.08, 1.64, 7.71], [-0.08, 9.76, 7.71], [-2.87, 5.7, 8.38], [3.09, 5.7, 8.57], [-1.31, 2.84, 9.57], [1.22, 8.54, 9.58], [-1.31, 8.56, 9.57], [1.22, 2.86, 9.58], [-0.06, 4.27, 9.62], [0.01, 1.41, 9.6], [0.01, 9.99, 9.6], [-0.06, 7.13, 9.62], [-4.39, 5.7, 9.7], [-1.31, 5.7, 9.7], [1.27, 5.7, 9.58], [4.48, 5.7, 9.79], [2.81, 8.56, 10.65], [2.81, 2.84, 10.65], [0.01, 6.96, 11.51], [0.02, 10.13, 11.53], [0.02, 1.27, 11.53], [0.01, 4.44, 11.51], [4.3, 5.7, 11.65], [1.43, 5.7, 11.61], [-1.44, 5.7, 11.62], [-4.26, 5.7, 11.61], [-2.85, 4.43, 11.75], [2.85, 6.96, 11.73], [2.85, 4.44, 11.73], [-2.85, 6.97, 11.75], [0.0, 8.55, 12.63], [0.0, 2.85, 12.63], [1.58, 5.7, 13.53], [-1.58, 5.7, 13.53], [-4.12, 5.7, 13.53], [4.12, 5.7, 13.53], [2.85, 7.13, 13.64], [2.85, 4.28, 13.64], [-2.85, 7.13, 13.64], [-2.85, 4.28, 13.64], [-1.58, 8.55, 13.75], [1.58, 8.55, 13.75], [-1.58, 2.85, 13.75], [1.58, 2.85, 13.75], [0.0, 5.7, 14.65], [0.0, 0.0, 14.65], [-2.85, 4.12, 15.55], [-2.85, 7.28, 15.55], [2.85, 4.12, 15.55], [2.85, 7.28, 15.55], [1.43, 2.85, 15.65], [-1.43, 2.85, 15.65], [1.43, 8.55, 15.65], [-1.43, 8.55, 15.65], [0.0, 7.28, 15.76], [0.0, 4.12, 15.76], [0.0, 1.58, 15.76], [0.0, 9.82, 15.76], [-2.85, 5.7, 16.66], [2.85, 5.7, 16.66], [-1.27, 2.85, 17.56], [1.27, 8.55, 17.56], [-1.27, 8.55, 17.56], [1.27, 2.85, 17.56], [0.0, 4.28, 17.67], [0.0, 1.43, 17.67], [0.0, 9.98, 17.67], [0.0, 7.13, 17.67], [-4.43, 5.7, 17.78], [-1.27, 5.7, 17.78], [1.27, 5.7, 17.78], [4.43, 5.7, 17.78], [-2.85, 2.85, 18.68], [2.85, 2.85, 18.68], [-0.01, 6.98, 19.58], [0.01, 10.13, 19.59], [0.01, 1.26, 19.57], [-0.01, 4.44, 19.56], [4.27, 5.71, 19.67], [1.42, 5.71, 19.68], [-1.42, 5.7, 19.69], [-4.27, 5.69, 19.7], [-2.86, 4.42, 19.81], [2.83, 6.97, 19.79], [2.86, 4.45, 19.76], [-2.84, 6.95, 19.8], [0.03, 8.55, 20.75], [-0.01, 2.86, 20.62], [1.55, 5.7, 21.58], [-1.57, 5.68, 21.62], [-4.09, 5.68, 21.71], [4.12, 5.72, 21.56], [2.79, 7.1, 21.72], [2.9, 4.31, 21.67], [-2.76, 7.15, 21.69], [-2.87, 4.23, 21.71], [-1.55, 8.6, 21.84], [1.59, 8.54, 21.89], [-1.6, 2.81, 21.69], [1.64, 2.85, 21.61], [-0.0, 5.73, 22.79], [5.62, 5.64, 22.73], [-2.71, 3.98, 23.78], [-2.89, 7.39, 23.63], [2.77, 4.19, 23.57], [2.94, 7.21, 23.64], [1.39, 2.94, 23.36], [-1.3, 2.7, 23.46], [1.43, 8.4, 24.03], [-1.49, 8.7, 23.97], [-0.12, 7.34, 23.91], [-0.03, 4.0, 23.65], [0.18, 1.59, 23.75], [0.16, 9.87, 23.99], [-3.42, 5.69, 24.34], [0.33, 4.54, 48.81], [1.47, 2.26, 48.58], [1.48, 2.26, 46.75], [1.48, 2.25, 44.93], [0.33, 4.54, 44.74], [1.47, 2.26, 42.58], [-3.09, 5.68, 42.37], [0.33, 4.54, 40.55], [0.33, 4.54, 38.72], [1.47, 2.26, 38.52], [0.33, 4.54, 36.34], [1.47, 2.26, 36.14], [1.47, 2.26, 34.31], [1.47, 2.26, 32.48], [0.33, 4.54, 32.28], [1.46, 2.27, 30.13], [-3.08, 5.68, 29.91], [0.4, 4.58, 28.22], [0.39, 4.59, 26.45], [1.21, 2.27, 26.15], [-1.95, 9.1, 48.81], [-0.81, 6.82, 48.58], [-0.8, 6.82, 46.75], [-0.8, 6.81, 44.93], [-1.95, 9.1, 44.74], [-0.81, 6.82, 42.58], [0.33, 4.54, 42.37], [-1.95, 9.1, 40.55], [-1.95, 9.1, 38.72], [-0.81, 6.82, 38.52], [-1.95, 9.1, 36.34], [-0.81, 6.82, 36.14], [-0.81, 6.82, 34.31], [-0.81, 6.82, 32.48], [-1.95, 9.1, 32.28], [-0.79, 6.81, 30.08], [0.33, 4.54, 30.03], [-1.98, 9.01, 27.87], [-1.86, 8.96, 26.01], [-0.63, 6.76, 26.05], [-0.81, 1.12, 48.81], [0.33, 10.24, 48.58], [0.34, 10.24, 46.75], [0.34, 10.23, 44.93], [-0.81, 1.11, 44.74], [0.33, 10.24, 42.58], [1.47, 7.96, 42.37], [-0.81, 1.11, 40.55], [-0.81, 1.11, 38.72], [0.33, 10.24, 38.52], [-0.81, 1.11, 36.34], [0.33, 10.24, 36.14], [0.33, 10.24, 34.31], [0.33, 10.24, 32.48], [-0.81, 1.11, 32.28], [0.32, 10.24, 30.08], [1.49, 7.95, 29.75], [-0.93, 1.14, 28.21], [-0.96, 1.18, 26.43], [0.15, 10.31, 26.2], [-3.09, 5.68, 48.81], [-1.95, 3.4, 48.58], [-1.94, 3.4, 46.75], [-1.94, 3.39, 44.93], [-3.09, 5.68, 44.74], [-1.95, 3.4, 42.58], [-0.81, 1.11, 42.37], [-3.09, 5.68, 40.55], [-3.09, 5.68, 38.72], [-1.95, 3.4, 38.52], [-3.09, 5.68, 36.34], [-1.95, 3.4, 36.14], [-1.95, 3.4, 34.31], [-1.95, 3.4, 32.48], [-3.09, 5.68, 32.28], [-1.93, 3.4, 30.13], [-0.8, 1.11, 30.01], [-3.14, 5.74, 28.11], [-3.23, 5.73, 26.31], [-1.98, 3.55, 26.19], [1.47, 7.96, 48.81], [2.61, 5.68, 48.58], [2.62, 5.68, 46.75], [2.62, 5.67, 44.93], [1.47, 7.96, 44.74], [2.62, 5.68, 42.58], [-1.95, 9.1, 42.37], [1.47, 7.96, 40.55], [1.47, 7.96, 38.72], [2.62, 5.68, 38.52], [1.47, 7.96, 36.34], [2.62, 5.68, 36.14], [2.61, 5.68, 34.31], [2.61, 5.68, 32.48], [1.47, 7.96, 32.28], [2.62, 5.67, 30.08], [-1.95, 9.09, 29.72], [1.54, 7.98, 27.91], [1.52, 8.14, 26.06], [2.69, 5.71, 25.5]], "largest_force_eV_per_A": 0.077}, "notes_on_the_results": {"warnings": ["MgAl₂O₄'s bare levels, and so the dipole, are those of its partly filled plane, and may be far from a real surface's. So may the line-up, where the crystals hardly bond.", "The comparison with measurements was made on an earlier build than this pair's runs, and wasn't repeated on theirs."], "why_null": "Values of bare_ionisation_energy_eV, bare_electron_affinity_eV, work_of_separation_J_per_m2, interface_dipole_eV and other_endings that aren't known to be sound are left out."}, "run_times": ["structure search with the learned potential PET-MAD and D3 (226 atoms): 572 s on 16 vCPUs (Intel Xeon).", "r²SCAN+rVV10 potentials and edges of a bulk crystal in our DFT code, 2 runs (5 to 14 atoms): 4 to 7 s each on 16 vCPUs (AMD EPYC, Intel Xeon).", "HSE06 band edges of a bulk crystal in our DFT code, 2 runs (5 to 14 atoms): 6 to 11 s each on 16 vCPUs (AMD EPYC, Intel Xeon).", "r²SCAN+rVV10 relaxation of a slab in our DFT code, 3 runs (100 to 226 atoms): 54 to 577 s each on 16 vCPUs (AMD EPYC, Intel Xeon).", "r²SCAN+rVV10 single point of a slab in our DFT code, 3 runs (100 to 226 atoms): 80 to 565 s each on 16 vCPUs (AMD EPYC).", "structure search with the learned potential PET-MAD and D3 (226 atoms): 459 s on 16 vCPUs (Intel Xeon).", "r²SCAN+rVV10 single point of a slab in our DFT code, 2 runs (226 atoms): 290 to 367 s each on 32 vCPUs (Intel Xeon).", "r²SCAN+rVV10 single point of a slab in our DFT code, 2 runs (100 to 126 atoms): 57 to 99 s each on 16 vCPUs (AMD EPYC).", "potentials and band edges of a bulk crystal in our DFT code, in r²SCAN+rVV10, 2 runs (5 to 14 atoms): 9 s each on 16 vCPUs (AMD EPYC, Intel Xeon).", "r²SCAN+rVV10 relaxation of a slab in our DFT code (226 atoms): 166 s on 16 vCPUs (AMD EPYC).", "r²SCAN+rVV10 relaxation of a slab in our DFT code (126 atoms): 69 s on 8 vCPUs (AMD EPYC).", "r²SCAN+rVV10 single point of a slab in our DFT code (126 atoms): 424 s on 8 vCPUs (Intel Xeon).", "energies of bare slabs, with their faces cut and relaxed, in the learned potential PET-MAD with D3 (126 atoms): 130 s on 4 vCPUs (Intel Xeon).", "HSE06 band edges of MgAl₂O₄, at listed points and over the zone, in our DFT code (14 atoms): 17 s on 16 vCPUs (AMD EPYC).", "HSE06 band edges of Ca₂ZnN₂, at listed points and over the zone, in our DFT code (5 atoms): 12 s on 16 vCPUs (AMD EPYC)."]}